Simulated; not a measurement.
{"material": "P4₂/mnm GeO₂(100) on I4₁/a BaWO₄(101)", "family": "junctions of semiconductors and insulators", "design": {"substrate": "BaWO4", "film": "GeO2", "fit": 1}, "method": "One abrupt interface between two stoichiometric slabs in vacuum, at 0 K, with the film strained to the substrate. Indices are on the axes of each space group's standard setting. Each crystal was relaxed beforehand in r²SCAN+rVV10 in VASP. The learned potential PET-MAD ranked its faces and endings, and with D3 chose the arrangement, and but for magnetic metals and some other magnets set the film's thinning and inner displacements and each slab's far face, which DFT holds as they are. r²SCAN+rVV10 in our DFT code (PAW, 480 eV, dipole correction) relaxed up to 6 Å on each side of the interface, and the same atoms of each slab alone, for up to three pairs of endings. The values are those of the pair with the highest work of separation less the cost of its two cuts, which is the potential's less what the bare slabs gain in DFT. Band edges are those of the unstrained bulk crystals in HSE06, plus any spin–orbit shift from r²SCAN in VASP, lined up by the atoms' potentials in each slab's middle, and followed to the interface along any field there.", "check_against_measurements": {"summary": "The valence offsets were compared with published measurements on 103 pairs, whatever face was measured, and the conduction offsets on 40, many of them derived from measured gaps. They were 0.91 and 0.93 eV off (root mean square). Half of the valence offsets were within 0.38 eV, but 19 missed by over 1 eV, and the worst by 3.9 eV. Sorted afterwards, those with a face that is said to be made neutral by a partly filled plane, or with a warning of a field, did no better than predicting no change, and those with a gap of over 6 eV were about 1.2 eV off. The work and the dipole are unchecked. About a fifth of the library was added after this comparison: most of its magnets, ordered alloys and semimetals, every crystal of over 24 atoms, and those with Pr, Nd or a noble gas.", "properties": {"valence offset": {"bar": "missed, with a mean error in a change of 0.92 eV, against a bar of 0.35 and 1.76 for predicting no change", "least_change_taken_as_resolved": "0.95 eV"}, "conduction offset": {"bar": "missed, with a mean error in a change of 0.70 eV, against a bar of 0.35 and 1.42 for predicting no change", "least_change_taken_as_resolved": "0.95 eV"}}}, "known_limit": "Our DFT code often warns that a k-mesh, which is shifted off Γ, lacks the crystal's symmetry. For 107 bulk crystals with that warning, the HSE06 gaps were within 0.1 eV of VASP's. Its effect on the slabs is untested.", "warnings": ["Nothing tests how far the two crystals would react in time, or whether this interface could be grown. Other faces, endings or oxygen contents can give very different values."], "caution": "Some of these results are doubtful; see the notes after them.", "substrate": {"formula": "BaWO4", "space_group": "I4_1/a", "lattice_lengths_A": [5.609, 5.609, 12.56], "face": "(101)", "cells_in_the_ending": 1, "outer_planes_before_relaxing": "BaO, O at 0.5 Å, O at 1.0 Å, WO at 1.4 Å", "on_the_relaxed_bare_face": "each element's outermost atom lies at a depth of 0.0 Å for O, 0.1 Å for Ba and 1.1 Å for W", "hse06_gap_eV": 6.22, "r2scan_rvv10_gap_without_spin_orbit_coupling_eV": 5.19, "spin_orbit_coupling_included": true, "bare_ionisation_energy_eV": 6.62, "bare_electron_affinity_eV": 0.41}, "film": {"formula": "GeO2", "space_group": "P4_2/mnm", "lattice_lengths_A": [4.4, 4.4, 2.875], "face": "(100)", "cells_in_the_ending": 1, "outer_planes_before_relaxing": "O, Ge at 0.9 Å, O at 1.7 Å, O at 2.2 Å", "on_the_relaxed_bare_face": "each element's outermost atom lies at a depth of 0.0 Å for O and 1.0 Å for Ge", "note": "The lattice lengths are the unstrained crystal's, and the bare levels the strained film's.", "hse06_gap_eV": 3.75, "r2scan_rvv10_gap_without_spin_orbit_coupling_eV": 2.51, "spin_orbit_coupling_included": true, "bare_ionisation_energy_eV": 9.71, "bare_electron_affinity_eV": 5.96}, "fit": "6 cells of GeO₂(100) on 2 of BaWO₄(101), with [001] along [010], in 77.2 Å² and 240 atoms; the film is strained by +4.2% and −2.5% in the plane and −0.9% along its normal", "values": {"valence_offset_eV": -2.95, "conduction_offset_eV": -5.41, "work_of_separation_J_per_m2": 0.23, "shortest_distance_across_A": 2.84, "interface_dipole_eV": 0.13, "alignment": "staggered (type II), with the lower conduction edge in GeO₂ and the higher valence edge in BaWO₄"}, "standard_errors": {"valence_offset_eV": 0.2, "conduction_offset_eV": 0.2, "interface_dipole_eV": 0.2}, "definitions": {"valence_offset_eV": "The film's valence edge less the substrate's.", "conduction_offset_eV": "The film's conduction edge less the substrate's.", "work_of_separation_J_per_m2": "The energy to part the interface into two relaxed slabs, with the film still strained.", "shortest_distance_across_A": "The shortest distance between an atom of the substrate and one of the film.", "interface_dipole_eV": "How far joining raises the film's levels against the substrate's, from where a common vacuum level puts them.", "standard_errors": "Rough allowances for tied endings, a field in a slab, charge in r²SCAN's bands or a semimetal's gap on the k-mesh. They aren't statistical, and leave out the method's own error."}, "search": ["the learned potential PET-MAD, with D3's dispersion, relaxed 32 placings, and has a work of separation of 0.41 J/m² for this one", "BaWO₄ ends, before relaxing and in one cell of its face, in BaO, O at 0.5 Å, O at 1.0 Å, WO at 1.4 Å", "GeO₂ ends, before relaxing and in one cell of its face, in O, Ge at 0.9 Å, O at 1.7 Å, O at 2.2 Å"], "other_endings": [], "bonding": "shortest distance across 2.84 Å (O–O, the film's atom first); contacts within 1.17 times their covalent radii and 0.7 Å of both atoms' shortest: O–Ba 5.2 per nm² at 3.08–3.20 Å, Ge–Ba 1.3 per nm² at 3.79 Å", "structure": {"cell_A": [[5.609, 0.0, 0.0], [0.0, 13.756, 0.0], [0.0, 0.0, 53.76]], "symbols": "Ba O O O W O O W O O O Ba Ba O O O W O O W O O O Ba Ba O O O W O O W O O O Ba Ba O O O W O O W O O O Ba Ba O O O W O O W O O O Ba Ba O O O W O O W O O O Ba Ba O O O W O O W O O O Ba Ba O O O W O O W O O O Ba O Ge O O Ge O O Ge O O Ge O O Ge O O Ge O O Ge O O Ge O O Ge O O Ge O O Ge O O Ge O O Ge O O Ge O O Ge O O Ge O O Ge O O Ge O O Ge O O Ge O O Ge O O Ge O O Ge O O Ge O O Ge O O Ge O O Ge O O Ge O O Ge O O Ge O O Ge O O Ge O O Ge O O Ge O O Ge O O Ge O O Ge O O Ge O O Ge O O Ge O O Ge O O Ge O O Ge O O Ge O O Ge O O Ge O O Ge O O Ge O", "substrate_atoms": 96, "positions_from_the_learned_potential_A": [[2.88, 1.78, 7.56], [1.74, 6.6, 7.45], [3.43, 4.28, 7.78], [0.66, 3.11, 8.34], [2.85, 5.77, 8.55], [1.44, 13.74, 8.82], [4.27, 1.68, 9.75], [5.61, 2.86, 9.96], [2.08, 5.41, 10.13], [4.91, 4.32, 10.71], [1.31, 2.25, 11.01], [2.81, 13.74, 11.22], [2.8, 4.03, 12.51], [4.31, 1.78, 12.73], [3.52, 6.6, 13.01], [0.72, 5.56, 13.48], [0.0, 1.16, 13.79], [1.3, 2.37, 14.04], [4.31, 3.97, 14.82], [0.0, 5.17, 15.07], [4.89, 0.78, 15.38], [4.89, 6.61, 15.84], [1.3, 4.55, 16.13], [2.8, 2.3, 16.35], [2.8, 6.31, 17.63], [4.31, 4.07, 17.85], [0.72, 2.01, 18.14], [3.52, 0.96, 18.6], [0.0, 3.45, 18.91], [1.3, 4.65, 19.16], [4.31, 6.25, 19.94], [2.8, 0.58, 20.19], [4.89, 3.06, 20.5], [2.09, 2.02, 20.97], [1.3, 6.84, 21.25], [2.8, 4.59, 21.47], [0.0, 1.76, 22.81], [4.35, 6.4, 22.91], [0.7, 4.29, 23.23], [3.49, 3.24, 23.68], [5.61, 5.75, 24.01], [4.16, 0.05, 24.22], [1.43, 1.7, 25.1], [2.77, 2.89, 25.3], [4.86, 5.46, 25.58], [2.12, 4.35, 26.07], [3.98, 2.16, 26.33], [5.56, 0.02, 26.49], [0.08, 8.66, 7.56], [4.54, 13.47, 7.45], [0.62, 11.16, 7.78], [3.47, 9.98, 8.34], [0.04, 12.64, 8.55], [4.25, 6.87, 8.82], [1.47, 8.56, 9.75], [2.8, 9.73, 9.96], [4.88, 12.29, 10.13], [2.1, 11.19, 10.71], [4.11, 9.12, 11.01], [0.0, 6.86, 11.22], [0.0, 10.91, 12.51], [1.51, 8.66, 12.73], [0.72, 13.47, 13.01], [3.52, 12.43, 13.48], [2.8, 8.04, 13.79], [4.1, 9.24, 14.04], [1.51, 10.84, 14.82], [2.8, 12.05, 15.07], [2.09, 7.65, 15.38], [2.09, 13.49, 15.84], [4.1, 11.43, 16.13], [0.0, 9.18, 16.35], [0.0, 13.19, 17.63], [1.51, 10.95, 17.85], [3.52, 8.88, 18.14], [0.72, 7.84, 18.6], [2.8, 10.33, 18.91], [4.1, 11.53, 19.16], [1.51, 13.13, 19.94], [0.0, 7.46, 20.19], [2.09, 9.94, 20.5], [4.89, 8.9, 20.97], [4.1, 13.72, 21.25], [0.0, 11.47, 21.47], [2.8, 8.63, 22.85], [1.53, 13.28, 22.88], [3.49, 11.19, 23.2], [0.66, 10.01, 23.78], [2.81, 12.65, 23.98], [1.34, 6.9, 24.27], [4.1, 8.65, 25.2], [5.53, 9.73, 25.41], [2.1, 12.37, 25.56], [5.0, 11.27, 26.1], [1.02, 8.9, 26.5], [2.72, 6.8, 26.57], [2.82, 3.43, 46.31], [4.22, 2.93, 45.31], [2.82, 1.86, 44.52], [4.22, 4.25, 44.01], [2.82, 5.15, 43.15], [4.22, 1.39, 42.26], [2.82, 3.68, 41.87], [4.22, 2.85, 40.97], [2.82, 2.03, 40.07], [4.22, 4.32, 39.69], [2.82, 5.14, 38.79], [4.22, 1.38, 37.89], [2.82, 3.68, 37.51], [4.22, 2.85, 36.61], [2.82, 2.03, 35.71], [4.22, 4.32, 35.34], [2.82, 5.14, 34.43], [4.22, 1.38, 33.5], [2.82, 3.68, 33.1], [4.22, 2.84, 32.24], [2.82, 1.96, 31.32], [4.23, 4.16, 30.85], [2.81, 5.21, 30.11], [4.25, 0.96, 29.05], [2.82, 12.6, 46.31], [4.22, 12.1, 45.31], [2.82, 11.03, 44.52], [4.22, 13.42, 44.01], [2.82, 0.56, 43.15], [4.22, 10.56, 42.26], [2.82, 12.85, 41.87], [4.22, 12.02, 40.97], [2.82, 11.2, 40.07], [4.22, 13.49, 39.69], [2.82, 0.56, 38.79], [4.22, 10.55, 37.89], [2.82, 12.85, 37.51], [4.22, 12.02, 36.61], [2.82, 11.2, 35.71], [4.22, 13.49, 35.34], [2.82, 0.56, 34.43], [4.22, 10.55, 33.53], [2.82, 12.84, 33.17], [4.22, 12.0, 32.3], [2.82, 11.13, 31.41], [4.22, 13.33, 30.95], [2.83, 0.58, 30.09], [4.21, 10.32, 29.09], [2.82, 8.01, 46.31], [4.22, 7.51, 45.31], [2.82, 6.45, 44.52], [4.22, 8.83, 44.01], [2.82, 9.73, 43.15], [4.22, 5.97, 42.26], [2.82, 8.27, 41.87], [4.22, 7.44, 40.97], [2.82, 6.61, 40.07], [4.22, 8.91, 39.69], [2.82, 9.73, 38.79], [4.22, 5.97, 37.89], [2.82, 8.26, 37.51], [4.22, 7.44, 36.61], [2.82, 6.61, 35.71], [4.22, 8.91, 35.34], [2.82, 9.73, 34.43], [4.22, 5.96, 33.51], [2.82, 8.27, 33.13], [4.22, 7.44, 32.25], [2.82, 6.54, 31.37], [4.22, 8.75, 30.88], [2.81, 9.84, 30.1], [4.19, 5.73, 29.06], [0.01, 3.43, 46.31], [1.42, 2.93, 45.31], [0.02, 1.86, 44.52], [1.42, 4.25, 44.01], [0.01, 5.15, 43.15], [1.42, 1.39, 42.26], [0.01, 3.68, 41.87], [1.42, 2.85, 40.97], [0.02, 2.03, 40.07], [1.42, 4.32, 39.69], [0.01, 5.14, 38.79], [1.42, 1.38, 37.89], [0.02, 3.68, 37.51], [1.42, 2.85, 36.61], [0.02, 2.03, 35.71], [1.42, 4.32, 35.34], [0.01, 5.14, 34.43], [1.42, 1.38, 33.5], [0.02, 3.67, 33.11], [1.42, 2.84, 32.24], [0.02, 1.96, 31.34], [1.41, 4.15, 30.85], [0.01, 5.24, 30.06], [1.4, 0.97, 29.04], [0.01, 12.6, 46.31], [1.42, 12.1, 45.31], [0.02, 11.03, 44.52], [1.42, 13.42, 44.01], [0.01, 0.56, 43.15], [1.42, 10.56, 42.26], [0.01, 12.85, 41.87], [1.42, 12.02, 40.97], [0.02, 11.2, 40.07], [1.42, 13.49, 39.69], [0.01, 0.56, 38.79], [1.42, 10.55, 37.89], [0.02, 12.85, 37.51], [1.42, 12.02, 36.61], [0.02, 11.2, 35.71], [1.42, 13.49, 35.34], [0.01, 0.56, 34.43], [1.42, 10.55, 33.53], [0.02, 12.84, 33.16], [1.42, 12.0, 32.3], [0.01, 11.14, 31.4], [1.43, 13.33, 30.95], [0.02, 0.57, 30.16], [1.42, 10.39, 29.13], [0.01, 8.01, 46.31], [1.42, 7.51, 45.31], [0.02, 6.45, 44.52], [1.42, 8.83, 44.01], [0.01, 9.73, 43.15], [1.42, 5.97, 42.26], [0.01, 8.27, 41.87], [1.42, 7.44, 40.97], [0.02, 6.61, 40.07], [1.42, 8.91, 39.69], [0.01, 9.73, 38.79], [1.42, 5.97, 37.89], [0.02, 8.26, 37.51], [1.42, 7.44, 36.61], [0.02, 6.61, 35.71], [1.42, 8.91, 35.34], [0.01, 9.73, 34.43], [1.42, 5.96, 33.51], [0.02, 8.26, 33.13], [1.41, 7.44, 32.25], [0.01, 6.54, 31.36], [1.42, 8.74, 30.86], [0.01, 9.83, 30.09], [1.43, 5.75, 29.07]], "relaxed_positions_A": [[2.88, 1.78, 7.56], [1.74, 6.6, 7.45], [3.43, 4.28, 7.78], [0.66, 3.11, 8.34], [2.85, 5.77, 8.55], [1.44, 13.74, 8.82], [4.27, 1.68, 9.75], [5.61, 2.86, 9.96], [2.08, 5.41, 10.13], [4.91, 4.32, 10.71], [1.31, 2.25, 11.01], [2.81, 13.74, 11.22], [2.8, 4.03, 12.51], [4.31, 1.78, 12.73], [3.52, 6.6, 13.01], [0.72, 5.56, 13.48], [0.0, 1.16, 13.79], [1.3, 2.37, 14.04], [4.31, 3.97, 14.82], [0.0, 5.17, 15.07], [4.89, 0.78, 15.38], [4.89, 6.61, 15.84], [1.3, 4.55, 16.13], [2.8, 2.3, 16.35], [2.8, 6.31, 17.63], [4.31, 4.07, 17.85], [0.72, 2.01, 18.14], [3.52, 0.96, 18.6], [0.0, 3.45, 18.91], [1.3, 4.65, 19.16], [4.31, 6.25, 19.94], [2.8, 0.58, 20.19], [4.89, 3.06, 20.5], [2.09, 2.02, 20.97], [1.3, 6.84, 21.25], [2.8, 4.59, 21.47], [0.0, 1.77, 22.74], [4.3, 6.38, 22.99], [0.72, 4.3, 23.29], [3.55, 3.28, 23.78], [5.6, 5.75, 24.04], [4.12, 0.1, 24.19], [1.44, 1.72, 25.09], [2.79, 2.88, 25.36], [4.91, 5.47, 25.64], [2.15, 4.32, 26.18], [3.96, 2.11, 26.42], [5.57, -0.01, 26.35], [0.08, 8.66, 7.56], [4.54, 13.47, 7.45], [0.62, 11.16, 7.78], [3.47, 9.98, 8.34], [0.04, 12.64, 8.55], [4.25, 6.87, 8.82], [1.47, 8.56, 9.75], [2.8, 9.73, 9.96], [4.88, 12.29, 10.13], [2.1, 11.19, 10.71], [4.11, 9.12, 11.01], [0.0, 6.86, 11.22], [0.0, 10.91, 12.51], [1.51, 8.66, 12.73], [0.72, 13.47, 13.01], [3.52, 12.43, 13.48], [2.8, 8.04, 13.79], [4.1, 9.24, 14.04], [1.51, 10.84, 14.82], [2.8, 12.05, 15.07], [2.09, 7.65, 15.38], [2.09, 13.49, 15.84], [4.1, 11.43, 16.13], [0.0, 9.18, 16.35], [0.0, 13.19, 17.63], [1.51, 10.95, 17.85], [3.52, 8.88, 18.14], [0.72, 7.84, 18.6], [2.8, 10.33, 18.91], [4.1, 11.53, 19.16], [1.51, 13.13, 19.94], [0.0, 7.46, 20.19], [2.09, 9.94, 20.5], [4.89, 8.9, 20.97], [4.1, 13.72, 21.25], [0.0, 11.47, 21.47], [2.8, 8.63, 22.77], [1.46, 13.23, 23.01], [3.51, 11.19, 23.28], [0.74, 10.01, 23.93], [2.81, 12.65, 24.03], [1.3, 6.95, 24.26], [4.08, 8.67, 25.2], [5.53, 9.69, 25.49], [2.19, 12.39, 25.67], [5.02, 11.22, 26.21], [0.93, 8.8, 26.67], [2.71, 6.8, 26.44], [2.82, 3.4, 46.25], [4.22, 2.9, 45.25], [2.82, 1.84, 44.45], [4.23, 4.22, 43.94], [2.82, 5.12, 43.09], [4.23, 1.36, 42.19], [2.82, 3.66, 41.8], [4.23, 2.83, 40.9], [2.82, 2.0, 40.0], [4.23, 4.29, 39.63], [2.82, 5.12, 38.72], [4.23, 1.36, 37.82], [2.82, 3.65, 37.45], [4.23, 2.83, 36.55], [2.82, 2.0, 35.64], [4.23, 4.29, 35.27], [2.82, 5.12, 34.37], [4.23, 1.37, 33.46], [2.82, 3.66, 33.06], [4.23, 2.83, 32.17], [2.83, 1.94, 31.29], [4.23, 4.14, 30.8], [2.82, 5.19, 30.04], [4.26, 0.99, 29.02], [2.82, 12.57, 46.25], [4.22, 12.07, 45.25], [2.82, 11.01, 44.45], [4.23, 13.39, 43.94], [2.82, 0.54, 43.09], [4.23, 10.53, 42.19], [2.82, 12.83, 41.8], [4.23, 12.0, 40.9], [2.82, 11.17, 40.0], [4.23, 13.47, 39.63], [2.82, 0.53, 38.72], [4.23, 10.53, 37.82], [2.82, 12.82, 37.45], [4.23, 12.0, 36.55], [2.82, 11.17, 35.64], [4.23, 13.47, 35.27], [2.82, 0.53, 34.37], [4.23, 10.54, 33.49], [2.82, 12.82, 33.11], [4.23, 11.99, 32.22], [2.83, 11.1, 31.37], [4.22, 13.31, 30.9], [2.83, 0.58, 30.02], [4.22, 10.33, 29.04], [2.82, 7.99, 46.25], [4.22, 7.49, 45.25], [2.82, 6.42, 44.45], [4.23, 8.81, 43.94], [2.82, 9.71, 43.09], [4.23, 5.95, 42.19], [2.82, 8.24, 41.8], [4.23, 7.41, 40.9], [2.82, 6.59, 40.0], [4.23, 8.88, 39.63], [2.82, 9.7, 38.72], [4.23, 5.94, 37.82], [2.82, 8.24, 37.45], [4.23, 7.41, 36.55], [2.82, 6.59, 35.64], [4.23, 8.88, 35.27], [2.82, 9.7, 34.37], [4.23, 5.95, 33.47], [2.82, 8.25, 33.07], [4.23, 7.43, 32.17], [2.82, 6.51, 31.34], [4.22, 8.73, 30.82], [2.82, 9.83, 30.03], [4.2, 5.75, 29.03], [0.02, 3.4, 46.25], [1.42, 2.9, 45.25], [0.02, 1.84, 44.45], [1.42, 4.22, 43.94], [0.02, 5.12, 43.09], [1.42, 1.36, 42.19], [0.02, 3.66, 41.8], [1.42, 2.83, 40.9], [0.02, 2.0, 40.0], [1.42, 4.29, 39.63], [0.02, 5.12, 38.72], [1.42, 1.36, 37.82], [0.02, 3.65, 37.45], [1.42, 2.83, 36.55], [0.02, 2.0, 35.64], [1.42, 4.29, 35.27], [0.02, 5.12, 34.37], [1.42, 1.37, 33.46], [0.02, 3.66, 33.06], [1.42, 2.83, 32.17], [0.02, 1.94, 31.31], [1.41, 4.14, 30.79], [0.01, 5.23, 30.0], [1.41, 1.01, 29.01], [0.02, 12.57, 46.25], [1.42, 12.07, 45.25], [0.02, 11.01, 44.45], [1.42, 13.39, 43.94], [0.02, 0.54, 43.09], [1.42, 10.53, 42.19], [0.02, 12.83, 41.8], [1.42, 12.0, 40.9], [0.02, 11.17, 40.0], [1.42, 13.47, 39.63], [0.02, 0.53, 38.72], [1.42, 10.53, 37.82], [0.02, 12.82, 37.45], [1.42, 12.0, 36.55], [0.02, 11.17, 35.64], [1.42, 13.47, 35.27], [0.02, 0.53, 34.37], [1.42, 10.53, 33.48], [0.02, 12.83, 33.11], [1.42, 11.99, 32.22], [0.02, 11.1, 31.36], [1.43, 13.31, 30.88], [0.03, 0.56, 30.09], [1.43, 10.43, 29.11], [0.02, 7.99, 46.25], [1.42, 7.49, 45.25], [0.02, 6.42, 44.45], [1.42, 8.81, 43.94], [0.02, 9.71, 43.09], [1.42, 5.95, 42.19], [0.02, 8.24, 41.8], [1.42, 7.41, 40.9], [0.02, 6.59, 40.0], [1.42, 8.88, 39.63], [0.02, 9.7, 38.72], [1.42, 5.94, 37.82], [0.02, 8.24, 37.45], [1.42, 7.41, 36.55], [0.02, 6.59, 35.64], [1.42, 8.88, 35.27], [0.02, 9.7, 34.37], [1.42, 5.95, 33.47], [0.02, 8.25, 33.07], [1.42, 7.43, 32.17], [0.02, 6.51, 31.33], [1.42, 8.71, 30.79], [0.03, 9.82, 30.01], [1.43, 5.76, 29.04]], "largest_force_eV_per_A": 0.042}, "notes_on_the_results": {"warnings": ["In r²SCAN's narrower gaps the two crystals' bands overlap, so charge that passes between them may make the offsets too small."]}, "run_times": ["structure search with the learned potential PET-MAD and D3 (240 atoms): 1,149 s on 16 vCPUs (AMD EPYC).", "r²SCAN+rVV10 potentials and edges of a bulk crystal in our DFT code, 2 runs (6 to 12 atoms): 4 to 6 s each on 16 vCPUs (AMD EPYC).", "HSE06 band edges of a bulk crystal in our DFT code, 2 runs (6 to 12 atoms): 5 to 25 s each on 16 vCPUs (AMD EPYC, Intel Xeon).", "r²SCAN+rVV10 relaxation of a slab in our DFT code, 3 runs (96 to 240 atoms): 126 to 1,690 s each on 16 vCPUs (AMD EPYC).", "r²SCAN+rVV10 single point of a slab in our DFT code, 3 runs (96 to 240 atoms): 74 to 398 s each on 16 vCPUs (AMD EPYC, Intel Xeon)."]}